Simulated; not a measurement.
{"formula": "Sr3AlN3", "space_group": "P2_1/c", "property": "effective masses", "method": {"name": "r²SCAN without spin–orbit coupling or phonons, as the bare bands' conductivity masses, averaged over each edge's carriers at 300 K", "program": "The DFT code and BoltzTraP2 26.3.1", "known_error": "We have no test on bands as narrow as its holes', whose masses depend strongly on the functional, and whose real carriers often hop as small polarons, while in our tests the electrons' masses of 12 semiconductors were 8% off HSE06's."}, "notes": ["A carrier's mass is the harmonic mean over directions.", "The distance to the next band is the least at one k-point, among the states within 0.1 eV of the edge.", "Coordinates of k are in the reciprocal axes of the conventional cell.", "The remaining notes are on the crystal's structure and ground state.", "The gap in r²SCAN is typically 20 to 30% too narrow, by our tests."], "caution": "The crystal's structure or ground state is in some doubt; see the notes after the results.", "structure": {"cell": {"a": 7.284, "b": 6.427, "c": 10.209, "beta": 94.16}, "sites": [["Sr", "4e", 0.0583, 0.141, 0.1512], ["Sr", "4e", 0.3567, 0.7028, 0.7998], ["Sr", "4e", 0.362, 0.1996, 0.9299], ["Al", "4e", 0.1551, 0.5854, 0.0605], ["N", "4e", 0.1, 0.0426, 0.3908], ["N", "4e", 0.2505, 0.6384, 0.5333], ["N", "4e", 0.3224, 0.0661, 0.6784]], "relaxed_in": "r²SCAN", "starting_structure": "a guess, made by putting other elements into another crystal's structure, and relaxing or resizing it with learned potentials"}, "values": {"electron_mass_mₑ": 0.31, "electron_masses_by_direction_mₑ": {"along b": 0.29, "at 16° from c": 0.31, "at 16° from the normal to the bc plane": 0.34}, "electron_density_of_states_mass_mₑ": 0.3, "effective_density_of_conduction_states_at_300_K_per_cm3": 4.2e+18, "conduction_bottom_at": "Γ", "distance_to_the_next_conduction_band_eV": 0.38, "hole_mass_mₑ": 3.1, "hole_masses_by_direction_mₑ": {"normal to the bc plane": 1.9, "along b": 3.8, "along c": 5.7}, "hole_density_of_states_mass_mₑ": 5.5, "effective_density_of_valence_states_at_300_K_per_cm3": 3.3e+20, "valence_top_at": "zone-boundary point k = (0.5, 0.5, 0)", "distance_to_the_next_valence_band_eV": 0.0}, "ground_state": {"method": "r²SCAN", "program": "dft", "energy_above_hull_meV_per_atom": 14, "magnetic_order": "none"}, "notes_on_the_results": {"notes": ["Two bands meet at the valence top.", "The remaining notes are on the crystal's structure and ground state.", "Learned potentials relaxed some other structures of this formula and put them higher, and DFT didn't calculate them, so one may still be lower."]}, "run_times": {"this_property": ["r²SCAN single point with band energies, 6 runs (28 atoms, 24 k-points): from 15 s (bands at 39 k-points) to 37 s (bands at 320 k-points) on 16 vCPUs (AMD EPYC), summing to 2.9 min.", "r²SCAN single point with band energies (28 atoms, 24 k-points, bands at 1 k-point): 18 s on 4 vCPUs (AMD EPYC).", "BoltzTraP2, band interpolation and Boltzmann transport (28 atoms, 10 bands, 610 irreducible k-points): 17 s on 4 vCPUs (Intel Xeon).", "Together these used 49 vCPU-minutes."]}}